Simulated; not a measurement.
{"formula": "Bi3Sb2", "space_group": "Cm", "property": "orbital make-up of the electronic states", "method": {"name": "r²SCAN+rVV10, with Löwdin's projections of the states", "program": "our DFT code", "known_error": "In our tests on 61 crystals, our DFT code and VASP agreed within 0.05 eV on a centre and 1 point on a share nine times in ten, but another choice of orbitals often changes a share by 10 to 60% of itself, and typically moves a centre by 0.1 eV, or by 0.3 for an early metal's d and 0.7 for a metal's p."}, "notes": ["Our DFT code projects the states on free atoms' orbitals, made orthogonal by Löwdin's method, and our own script averages over energy, so counts and shares are approximate.", "A shell's centre is the mean energy of the middle 80% of its filled states, over all its element's atoms, and its marks are the means around their 10% and 90% points. Its count includes its share of the bonds, so a formally empty shell has one too.", "Energies are from the Fermi level, and states are counted down to −17 eV. A shell may have gaps between its marks, so its centre is a mean and needn't be a level. Weight in a distant band can pull a mark far out, and the centre too.", "Densities of states are of both spins, and are converged to about 5%, except beside narrow peaks and in dips. Those at the Fermi level are averaged over about 0.1 eV, so beside a steep edge they take in its tail.", "The rest of the states lies in shells that aren't named, such as most elements' outer s, or in no orbital, as between the atoms.", "These states are calculated without spin–orbit coupling, which would split Bi 6p and Sb 5p."], "caution": "The crystal's structure or ground state is in some doubt; see the notes after the results.", "values": {"filled_shells": {"Bi 6s": {"electrons_per_atom": 1.9, "centre_eV": -11.01, "lower_mark_eV": -12.6, "upper_mark_eV": -5.9}, "Bi 6p": {"electrons_per_atom": 3.0, "centre_eV": -2.98, "lower_mark_eV": -7.6, "upper_mark_eV": -1.1}, "Sb 5s": {"electrons_per_atom": 1.8, "centre_eV": -9.13, "lower_mark_eV": -12.1, "upper_mark_eV": -4.9}, "Sb 5p": {"electrons_per_atom": 3.3, "centre_eV": -2.73, "lower_mark_eV": -7.1, "upper_mark_eV": -0.9}}, "states_at_the_fermi_level_per_eV_per_atom": 0.028, "mean_states_per_eV_per_atom_in_ranges_from_the_fermi_level": {"−1.5 to 0 eV": 0.46, "−0.3 to 0 eV": 0.15, "0 to 0.3 eV": 0.029, "0 to 1.5 eV": 0.48}, "shares_at_the_fermi_level_percent": {"Sb 5p": 50, "Bi 6p": 34, "Bi 6s": 10, "Sb 5s": 3, "the rest": 2}, "states_at_the_fermi_level_per_eV_per_atom_of_its_element": {"Bi 6s": 0.005, "Bi 6p": 0.016, "Sb 5s": 0.002, "Sb 5p": 0.036}}, "structure": {"cell": {"a": 8.265, "b": 4.449, "c": 18.411, "beta": 95.87}, "sites": [["Bi", "2a", 0, 0, 0], ["Bi", "2a", 0.0591, 0, 0.2953], ["Bi", "2a", 0.2017, 0, 0.6035], ["Bi", "2a", 0.4008, 0, 0.1979], ["Bi", "2a", 0.6004, 0, 0.8018], ["Bi", "2a", 0.8042, 0, 0.4056], ["Sb", "2a", 0.2524, 0, 0.8945], ["Sb", "2a", 0.4552, 0, 0.4982], ["Sb", "2a", 0.6528, 0, 0.0927], ["Sb", "2a", 0.8531, 0, 0.6963]], "relaxed_in": "r²SCAN+rVV10", "starting_structure": "a guess, made by putting other elements into another crystal's structure, and relaxing or resizing it with learned potentials"}, "ground_state": {"method": "r²SCAN+rVV10", "program": "our DFT code", "energy_above_hull_meV_per_atom": 6, "magnetic_order": "none"}, "notes_on_the_results": {"notes": ["Within 1.5 eV of the Fermi level the density of states, per eV and atom and averaged over about 0.1 eV, is highest (0.82) at +0.85 eV. Within 1.5 eV of the Fermi level it is lowest (0.012) at +0.05 eV.", "The remaining notes are on the crystal's structure and ground state.", "The ground state's bands, in r²SCAN+rVV10, touch or overlap only slightly, and that functional can close a real gap."]}, "run_times": {"this_property": ["Our DFT code, r²SCAN+rVV10 single point with density of states (10 atoms, 192 k-points, 1,156-point k-mesh for the density of states): 1.7 min on 16 vCPUs (AMD EPYC)."]}}